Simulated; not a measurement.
{"series": "Thermal ALD on Rh(111) with Al(CH3)3", "what_changes": "the metal's precursor", "about": "These values are gathered from the members' own records, and the series may have further members that aren't given here. A pair of members is compared in the methods that have both. The methods disagree on it if two put it in opposite orders, each by more than any stated margin, and it's otherwise too close to tell if one is within that margin. Signs are counted likewise. A percentage is null where the mean size is within the margin. Agreement between methods doesn't show that they're right.", "quantities": [{"quantity": "the lowest temperature at which the film grows, limited or not, in K", "methods_and_checks": ["Our own mean-field simulations of thermal ALD on one face of the film, every 25 °C from 50 to 650 °C, with rate constants from plane-wave DFT: rev-vdW-DF2's structures and vibrations, and each functional's single points. Doses are 10 Pa of the precursor for 2 s and 100 Pa of each co-reactant for 10 s. optB88-vdW is close kin to rev-vdW-DF2, and RPBE has no dispersion, which can give a molecule a false barrier to landing. The model has only the film's own surface and buries free carbon only where a quantity says so, so it can miss the decomposition that ends a real window. It assumes that by-products never return, so that an uphill cycle can run, that a dose of Si or B limits itself, and that just one layer of a compound film can react in a cycle, and mixes freely. It also assumes that H and a co-reactant's own species don't crowd the precursor's, though in DFT's layers they do. Many windows rest on that, so a note gives rev-vdW-DF2's value with shared crowding where it differs. Each cycle has its own list of steps, whose choice can change a carbon-bearing precursor's growth hundreds of times, and decide whether there is any. A full layer can jam, since a step's products need their whole size in it, which can give a false lack of growth. Growth can be very sensitive to those sizes: making one residue 7% smaller cut one cycle's a hundredfold, and giving fragments that differ only in H their own sizes, in place of one, moved some onsets by over 200 K, in several functionals alike. Growth counts as the film's where it's near its composition, the precursor doesn't go on depositing with its residues, and no one foreign solid stays favoured, with over one atom a nm² of its foreign elements on the face, through all the doses (in unlimited growth, the precursor's) of the last cycle, or of most of the last ones where they swing. One usually is after some dose, so a real film may be impure. Growth doesn't count as self-limited where a longer dose of the precursor, or of a co-reactant with Al or Zn, was found to raise the deposit steeply, to several layers. All four functionals put every checked deposition from a halide, a carbonyl or RuO4 too far uphill, by about half of its enthalpy's mean size, so a lack of growth, or etching, may be false even where they agree. This model missed our pass mark against published processes (70% of each outcome right, and temperatures within 50 K, better than guessing their median and 75% in order). So did an earlier version, whose cases guided its changes. It ran at its own doses, on flat faces, and is fitted to no case, but wasn't built blind to any. Growth counted, self-limited or not, at any temperature that the paper tried, unless one foreign solid stayed favoured. The figures are rev-vdW-DF2's. Its new cases are too few for a pass. Of 6 processes that grew the metal, it grew it in 3, but all of those are just old cases with one more dose. In 6 that grew an oxide or a nitride, it grew no metal, but nothing else either. For 7 precursors, its temperatures of decomposition were a mean 219 K from the published ones (42% of the absolute temperature; +162 K with its sign), or 120 K (23%; +40 K) if their carbon can become graphite, against 85 K for guessing their median. Many of the published ones are only upper bounds, and one is disputed. On the old cases, which are no test of the changes, it grew the metal in 19 of the 24 that did (RPBE in 4, and rev-vdW-DF2 in 2 if every adsorbate crowds every other), and wrongly in 3 of the 11 that didn't. It was off by 78 K (16%; +58 K) in 18 lowest reported temperatures of growth, against 47 K for guessing, and by 267 K (50%; +255 K) in 8 of decomposition, or 126 K (24%; +37 K) with graphite, against 86 K. Temperatures outside 50 to 650 °C count as those ends, and without graphite 9 of the 15 precursors didn't decompose below 650 °C. Most of the processes that grew the metal burn the ligands of Ru, Rh or Ir, and none confirms the model's growth from a chloride, or of a silicide or an aluminide. The model also missed our pass mark on published processes for Co, Cu, Ni, Pt, W and four nitrides, with no silicide or aluminide among them. They were listed beforehand, but the model was then changed after runs on closely related cycles, and a few weren't calculated. In rev-vdW-DF2 it grew the metal in 13 of 15 that did (7 if every adsorbate crowds every other, and 4 in RPBE), though two of those were only a Cu precursor's own decomposition. The count stayed at 13 until more of nitrogen's steps were added, which made it 14, but that came after these results had been seen, so the gain is no test. It grew the metal in just 2 of 12 more that had been set aside as poorer tests. It grew a conducting nitride in 2 of 10 that did, and only from 450 °C. Of 28 that gave an oxide, another nitride or nothing, it wrongly grew the conductor in 11 (4 with that crowding), and nothing in 14. With O₂ or O₃ as the only co-reactant, all 12 processes of Co, Cu, Ni and W really gave oxides, but it gave the metal in 7. It was off by a mean 122 K (23% of the absolute temperature; +89 K with its sign) in 11 lowest reported temperatures of growth, most of all on the nitrides, against 79 K for guessing their median. In 11 temperatures of decomposition, many only bounds and none on Cu or Ni, it was off by 264 K (51%; +264 K), or 135 K (26%; +84 K) with graphite, against 66 K. Those figures count as 650 °C the 2 that didn't grow below that, and the 7 that didn't decompose (1 with graphite)."], "members": [{"member": "Rh(C2H4)2(acac)", "note": "None up to 923 K in rev-vdW-DF2, r²SCAN+rVV10, optB88-vdW and RPBE. The precursor's carbon has no sink in the model's main runs, so any that stays shuts the face, and limits the growth by assumption. A lack of deposition by the precursor alone, or a window's upper end, is therefore no sign that it's stable. In the other limit, if its carbon can also become graphite with no barrier, which may be too easy, the precursor alone first goes on depositing at 150 °C in rev-vdW-DF2. Only bare C atoms and chains become graphite, so any other fragments can jam the face, and delay that by over 100 K. Near or below the simulated amounts of CHC*, DFT's layers rebuild the face or react, so their saturation is unsure, and a real face may go on reacting."}, {"member": "Rh(Me-amd)(CO)2", "note": "None up to 923 K in rev-vdW-DF2, r²SCAN+rVV10, optB88-vdW and RPBE. The cycles already deposit from 523 K in optB88-vdW (solid AlN), and only the favouring of that solid keeps this from counting. How much of it would form wasn't calculated. The precursor's carbon has no sink in the model's main runs, so any that stays shuts the face, and limits the growth by assumption. A lack of deposition by the precursor alone, or a window's upper end, is therefore no sign that it's stable. In the other limit, if its carbon can also become graphite with no barrier, which may be too easy, the precursor alone first goes on depositing at 275 °C in rev-vdW-DF2. Only bare C atoms and chains become graphite, so any other fragments can jam the face, and delay that by over 100 K."}, {"member": "Rh(acac)(CO)2", "note": "None up to 923 K in rev-vdW-DF2, r²SCAN+rVV10, optB88-vdW and RPBE. The cycles already deposit from 473 K in optB88-vdW (solid C), and only the favouring of that solid keeps this from counting. How much of it would form wasn't calculated. The precursor's carbon has no sink in the model's main runs, so any that stays shuts the face, and limits the growth by assumption. A lack of deposition by the precursor alone, or a window's upper end, is therefore no sign that it's stable. In the other limit, if its carbon can also become graphite with no barrier, which may be too easy, the precursor alone first goes on depositing at 150 °C in rev-vdW-DF2. Only bare C atoms and chains become graphite, so any other fragments can jam the face, and delay that by over 100 K. Near or below the simulated amounts of CHC*, DFT's layers rebuild the face or react, so their saturation is unsure, and a real face may go on reacting."}, {"member": "Rh(acac)(cod)", "note": "None up to 923 K in rev-vdW-DF2, r²SCAN+rVV10, optB88-vdW and RPBE. The precursor's carbon has no sink in the model's main runs, so any that stays shuts the face, and limits the growth by assumption. A lack of deposition by the precursor alone, or a window's upper end, is therefore no sign that it's stable. In the other limit, if its carbon can also become graphite with no barrier, which may be too easy, the precursor alone first goes on depositing at 375 °C in rev-vdW-DF2. Only bare C atoms and chains become graphite, so any other fragments can jam the face, and delay that by over 100 K."}, {"member": "Rh(acac)3", "note": "None up to 923 K in rev-vdW-DF2, r²SCAN+rVV10, optB88-vdW and RPBE. The precursor's carbon has no sink in the model's main runs, so any that stays shuts the face, and limits the growth by assumption. A lack of deposition by the precursor alone, or a window's upper end, is therefore no sign that it's stable. In the other limit, if its carbon can also become graphite with no barrier, which may be too easy, the precursor alone first goes on depositing at 225 °C in rev-vdW-DF2. Only bare C atoms and chains become graphite, so any other fragments can jam the face, and delay that by over 100 K. Near or below the simulated amounts of CHC*, DFT's layers rebuild the face or react, so their saturation is unsure, and a real face may go on reacting."}, {"member": "Rh(hfac)(CO)2", "note": "None up to 923 K in rev-vdW-DF2, r²SCAN+rVV10, optB88-vdW and RPBE. The precursor's carbon has no sink in the model's main runs, so any that stays shuts the face, and limits the growth by assumption. A lack of deposition by the precursor alone, or a window's upper end, is therefore no sign that it's stable. In the other limit, if its carbon can also become graphite with no barrier, which may be too easy, the precursor alone still stops up to 650 °C in rev-vdW-DF2. Other residues, or fragments that don't reach bare C, can still shut the face, so that is no sign of stability either. Near or below the simulated amounts of CHC*, DFT's layers rebuild the face or react, so their saturation is unsure, and a real face may go on reacting."}, {"member": "RhCl3", "note": "None up to 923 K in RPBE. The cycles already deposit from 423 K in rev-vdW-DF2 (solid C), 423 K in r²SCAN+rVV10 (solid C), 398 K in optB88-vdW (solid C) and 323 K in RPBE (solid C), and only the favouring of that solid keeps this from counting. How much of it would form wasn't calculated. At 275 °C rev-vdW-DF2 favours solid C after Al(CH3)3, by 1.16 eV an atom. The model keeps such atoms on top, for another dose to remove, so a real film may be less pure, or that solid. AlCl leaves as fast as its vapour pressure in the model allows at 300 to 400 °C in r²SCAN+rVV10. That rate is an upper bound, and the pressure can be several powers of ten off, so any etching, onset or end of growth there is unsure. In rev-vdW-DF2, if it is as volatile as RhI3, RhCl3's dose is over 10,000 times its vapour pressure at 50 to 575 °C, so it would probably just condense there. The model doesn't let it, so any growth there may be false. Such swings need the model's uniform layer, and may not be real. Near or below the simulated amounts of CHC*, DFT's layers rebuild the face or react, so their saturation is unsure, and a real face may go on reacting.", "rev-vdW-DF2": 498.0, "r²SCAN+rVV10": 523.0, "optB88-vdW": 498.0}, {"member": "RhF6", "note": "None up to 923 K in rev-vdW-DF2, r²SCAN+rVV10, optB88-vdW and RPBE. With shared crowding, 773 K. The cycles already deposit from 623 K in rev-vdW-DF2 (solid C), 623 K in optB88-vdW (solid C) and 498 K in RPBE (solid C), and only the favouring of that solid keeps this from counting. How much of it would form wasn't calculated. AlF or AlF3 or RhF4 or RhF5 leaves as fast as its vapour pressure in the model allows at 100 and 350 to 475 °C in rev-vdW-DF2; 150, 425 and 475 to 650 °C in r²SCAN+rVV10; 150, 250, 350 and 400 to 550 °C in optB88-vdW; 150 to 200 °C in RPBE. That rate is an upper bound, and the pressure can be several powers of ten off, so any etching, onset or end of growth there is unsure. At 350 °C in rev-vdW-DF2; 375 to 400 °C in optB88-vdW the cycles don't settle, but swing, and their mean is given. Such swings need the model's uniform layer, and may not be real. Near or below the simulated amounts of CHC*, DFT's layers rebuild the face or react, so their saturation is unsure, and a real face may go on reacting."}, {"member": "[RhCl(CO)2]2", "note": "None up to 923 K in rev-vdW-DF2. With shared crowding, 673 K. The cycles already deposit from 423 K in rev-vdW-DF2 (solid C), 473 K in r²SCAN+rVV10 (solid C), 423 K in optB88-vdW (solid C) and 398 K in RPBE (solid C), and only the favouring of that solid keeps this from counting. How much of it would form wasn't calculated. The precursor's carbon has no sink in the model's main runs, so any that stays shuts the face, and limits the growth by assumption. A lack of deposition by the precursor alone, or a window's upper end, is therefore no sign that it's stable. In the other limit, if its carbon can also become graphite with no barrier, which may be too easy, the precursor alone first goes on depositing at 250 °C in rev-vdW-DF2. Only bare C atoms and chains become graphite, so any other fragments can jam the face, and delay that by over 100 K. AlCl or RhCl3 (which is assumed to be as volatile as RhI3) leaves as fast as its vapour pressure in the model allows at 475 to 650 °C in rev-vdW-DF2; 300 to 400 and 550 to 650 °C in r²SCAN+rVV10; 525 to 650 °C in optB88-vdW. That rate is an upper bound, and the pressure can be several powers of ten off, so any etching, onset or end of growth there is unsure. At 225 to 250 °C in rev-vdW-DF2; 300 °C in r²SCAN+rVV10; 225 to 275 °C in optB88-vdW growth counts as unlimited only because it's over 30 atoms a nm². It may be saturated, since one layer of Al can reduce about 70 of a monohalide. Growth counts as self-limited at 325 °C in r²SCAN+rVV10, though it's unlimited at a lower temperature. Only thresholds tell the two apart, so it may still rise in step with the dose. At 225 °C in rev-vdW-DF2; 200 and 250 to 375 °C in r²SCAN+rVV10; 175 to 200 °C in optB88-vdW; 100 to 150 °C in RPBE the cycles don't settle, but swing, and their mean is given. Such swings need the model's uniform layer, and may not be real. Near or below the simulated amounts of CHC*, DFT's layers rebuild the face or react, so their saturation is unsure, and a real face may go on reacting.", "r²SCAN+rVV10": 573.0, "optB88-vdW": 523.0, "RPBE": 473.0}, {"member": "[RhCl(PF3)2]2", "note": "None up to 923 K in rev-vdW-DF2, r²SCAN+rVV10, optB88-vdW and RPBE. The cycles already deposit from 473 K in rev-vdW-DF2 (solid C), 498 K in r²SCAN+rVV10 (solid C), 448 K in optB88-vdW (solid C) and 423 K in RPBE (solid C), and only the favouring of that solid keeps this from counting. How much of it would form wasn't calculated. AlCl or RhCl3 (which is assumed to be as volatile as RhI3) leaves as fast as its vapour pressure in the model allows at 300 to 400 and 550 to 625 °C in r²SCAN+rVV10; 525 °C in optB88-vdW. That rate is an upper bound, and the pressure can be several powers of ten off, so any etching, onset or end of growth there is unsure. At 275 to 350 °C in rev-vdW-DF2; 325 to 350 °C in r²SCAN+rVV10; 250 to 375 °C in optB88-vdW; 250 to 300 °C in RPBE growth counts as unlimited only because it's over 30 atoms a nm². It may be saturated, since one layer of Al can reduce about 70 of a monohalide. Such swings need the model's uniform layer, and may not be real. Near or below the simulated amounts of CHC*, DFT's layers rebuild the face or react, so their saturation is unsure, and a real face may go on reacting."}], "agreement": {"margin": 25.0, "all methods but RPBE": {"on_each_member's_sign": {"agree": 2, "disagree": 0}, "on_each_pair's_order": {"agree": 0, "disagree": 0, "too_close_to_tell": 1}}, "all methods": {"on_each_member's_sign": {"agree": 2, "disagree": 0}, "on_each_pair's_order": {"agree": 0, "disagree": 0, "too_close_to_tell": 1}}, "optB88-vdW against r²SCAN+rVV10": {"on_each_member's_sign": {"agree": 2, "disagree": 0}, "on_each_pair's_order": {"agree": 0, "disagree": 0, "too_close_to_tell": 1}, "mean_difference": -37.5, "mean_absolute_difference_as_percent_of_the_mean_size": 6.8, "mean_absolute_difference_in_changes_between_members_as_percent_of_their_mean_size": 50.0}}}, {"quantity": "the lowest temperature at which the precursor by itself goes on depositing its metal, or a carbide, nitride, oxide or phosphide of it, in K", "methods_and_checks": ["Our own mean-field simulations of thermal ALD on one face of the film, every 25 °C from 50 to 650 °C, with rate constants from plane-wave DFT: rev-vdW-DF2's structures and vibrations, and each functional's single points. Doses are 10 Pa of the precursor for 2 s and 100 Pa of each co-reactant for 10 s. optB88-vdW is close kin to rev-vdW-DF2, and RPBE has no dispersion, which can give a molecule a false barrier to landing. The model has only the film's own surface and buries free carbon only where a quantity says so, so it can miss the decomposition that ends a real window. It assumes that by-products never return, so that an uphill cycle can run, that a dose of Si or B limits itself, and that just one layer of a compound film can react in a cycle, and mixes freely. It also assumes that H and a co-reactant's own species don't crowd the precursor's, though in DFT's layers they do. Many windows rest on that, so a note gives rev-vdW-DF2's value with shared crowding where it differs. Each cycle has its own list of steps, whose choice can change a carbon-bearing precursor's growth hundreds of times, and decide whether there is any. A full layer can jam, since a step's products need their whole size in it, which can give a false lack of growth. Growth can be very sensitive to those sizes: making one residue 7% smaller cut one cycle's a hundredfold, and giving fragments that differ only in H their own sizes, in place of one, moved some onsets by over 200 K, in several functionals alike. Growth counts as the film's where it's near its composition, the precursor doesn't go on depositing with its residues, and no one foreign solid stays favoured, with over one atom a nm² of its foreign elements on the face, through all the doses (in unlimited growth, the precursor's) of the last cycle, or of most of the last ones where they swing. One usually is after some dose, so a real film may be impure. Growth doesn't count as self-limited where a longer dose of the precursor, or of a co-reactant with Al or Zn, was found to raise the deposit steeply, to several layers. All four functionals put every checked deposition from a halide, a carbonyl or RuO4 too far uphill, by about half of its enthalpy's mean size, so a lack of growth, or etching, may be false even where they agree. This model missed our pass mark against published processes (70% of each outcome right, and temperatures within 50 K, better than guessing their median and 75% in order). So did an earlier version, whose cases guided its changes. It ran at its own doses, on flat faces, and is fitted to no case, but wasn't built blind to any. Growth counted, self-limited or not, at any temperature that the paper tried, unless one foreign solid stayed favoured. The figures are rev-vdW-DF2's. Its new cases are too few for a pass. Of 6 processes that grew the metal, it grew it in 3, but all of those are just old cases with one more dose. In 6 that grew an oxide or a nitride, it grew no metal, but nothing else either. For 7 precursors, its temperatures of decomposition were a mean 219 K from the published ones (42% of the absolute temperature; +162 K with its sign), or 120 K (23%; +40 K) if their carbon can become graphite, against 85 K for guessing their median. Many of the published ones are only upper bounds, and one is disputed. On the old cases, which are no test of the changes, it grew the metal in 19 of the 24 that did (RPBE in 4, and rev-vdW-DF2 in 2 if every adsorbate crowds every other), and wrongly in 3 of the 11 that didn't. It was off by 78 K (16%; +58 K) in 18 lowest reported temperatures of growth, against 47 K for guessing, and by 267 K (50%; +255 K) in 8 of decomposition, or 126 K (24%; +37 K) with graphite, against 86 K. Temperatures outside 50 to 650 °C count as those ends, and without graphite 9 of the 15 precursors didn't decompose below 650 °C. Most of the processes that grew the metal burn the ligands of Ru, Rh or Ir, and none confirms the model's growth from a chloride, or of a silicide or an aluminide. The model also missed our pass mark on published processes for Co, Cu, Ni, Pt, W and four nitrides, with no silicide or aluminide among them. They were listed beforehand, but the model was then changed after runs on closely related cycles, and a few weren't calculated. In rev-vdW-DF2 it grew the metal in 13 of 15 that did (7 if every adsorbate crowds every other, and 4 in RPBE), though two of those were only a Cu precursor's own decomposition. The count stayed at 13 until more of nitrogen's steps were added, which made it 14, but that came after these results had been seen, so the gain is no test. It grew the metal in just 2 of 12 more that had been set aside as poorer tests. It grew a conducting nitride in 2 of 10 that did, and only from 450 °C. Of 28 that gave an oxide, another nitride or nothing, it wrongly grew the conductor in 11 (4 with that crowding), and nothing in 14. With O₂ or O₃ as the only co-reactant, all 12 processes of Co, Cu, Ni and W really gave oxides, but it gave the metal in 7. It was off by a mean 122 K (23% of the absolute temperature; +89 K with its sign) in 11 lowest reported temperatures of growth, most of all on the nitrides, against 79 K for guessing their median. In 11 temperatures of decomposition, many only bounds and none on Cu or Ni, it was off by 264 K (51%; +264 K), or 135 K (26%; +84 K) with graphite, against 66 K. Those figures count as 650 °C the 2 that didn't grow below that, and the 7 that didn't decompose (1 with graphite)."], "members": [{"member": "Rh(C2H4)2(acac)", "note": "No temperature can be given in rev-vdW-DF2, r²SCAN+rVV10, optB88-vdW and RPBE. The precursor's carbon has no sink in the model's main runs, so any that stays shuts the face, and limits the growth by assumption. A lack of deposition by the precursor alone, or a window's upper end, is therefore no sign that it's stable. In the other limit, if its carbon can also become graphite with no barrier, which may be too easy, the precursor alone first goes on depositing at 150 °C in rev-vdW-DF2. Only bare C atoms and chains become graphite, so any other fragments can jam the face, and delay that by over 100 K. Near or below the simulated amounts of CHC*, DFT's layers rebuild the face or react, so their saturation is unsure, and a real face may go on reacting."}, {"member": "Rh(Me-amd)(CO)2", "note": "The precursor's carbon has no sink in the model's main runs, so any that stays shuts the face, and limits the growth by assumption. A lack of deposition by the precursor alone, or a window's upper end, is therefore no sign that it's stable. In the other limit, if its carbon can also become graphite with no barrier, which may be too easy, the precursor alone first goes on depositing at 275 °C in rev-vdW-DF2. Only bare C atoms and chains become graphite, so any other fragments can jam the face, and delay that by over 100 K.", "rev-vdW-DF2": 548.0, "r²SCAN+rVV10": 573.0, "optB88-vdW": 548.0, "RPBE": 373.0}, {"member": "Rh(acac)(CO)2", "note": "No temperature can be given in RPBE. The precursor's carbon has no sink in the model's main runs, so any that stays shuts the face, and limits the growth by assumption. A lack of deposition by the precursor alone, or a window's upper end, is therefore no sign that it's stable. In the other limit, if its carbon can also become graphite with no barrier, which may be too easy, the precursor alone first goes on depositing at 150 °C in rev-vdW-DF2. Only bare C atoms and chains become graphite, so any other fragments can jam the face, and delay that by over 100 K. Near or below the simulated amounts of CHC*, DFT's layers rebuild the face or react, so their saturation is unsure, and a real face may go on reacting.", "rev-vdW-DF2": 523.0, "r²SCAN+rVV10": 548.0, "optB88-vdW": 473.0}, {"member": "Rh(acac)(cod)", "note": "No temperature can be given in rev-vdW-DF2, r²SCAN+rVV10, optB88-vdW and RPBE. The precursor's carbon has no sink in the model's main runs, so any that stays shuts the face, and limits the growth by assumption. A lack of deposition by the precursor alone, or a window's upper end, is therefore no sign that it's stable. In the other limit, if its carbon can also become graphite with no barrier, which may be too easy, the precursor alone first goes on depositing at 375 °C in rev-vdW-DF2. Only bare C atoms and chains become graphite, so any other fragments can jam the face, and delay that by over 100 K."}, {"member": "Rh(acac)3", "note": "No temperature can be given in rev-vdW-DF2, r²SCAN+rVV10, optB88-vdW and RPBE. The precursor's carbon has no sink in the model's main runs, so any that stays shuts the face, and limits the growth by assumption. A lack of deposition by the precursor alone, or a window's upper end, is therefore no sign that it's stable. In the other limit, if its carbon can also become graphite with no barrier, which may be too easy, the precursor alone first goes on depositing at 225 °C in rev-vdW-DF2. Only bare C atoms and chains become graphite, so any other fragments can jam the face, and delay that by over 100 K. Near or below the simulated amounts of CHC*, DFT's layers rebuild the face or react, so their saturation is unsure, and a real face may go on reacting."}, {"member": "Rh(hfac)(CO)2", "note": "No temperature can be given in rev-vdW-DF2, r²SCAN+rVV10, optB88-vdW and RPBE. The precursor's carbon has no sink in the model's main runs, so any that stays shuts the face, and limits the growth by assumption. A lack of deposition by the precursor alone, or a window's upper end, is therefore no sign that it's stable. In the other limit, if its carbon can also become graphite with no barrier, which may be too easy, the precursor alone still stops up to 650 °C in rev-vdW-DF2. Other residues, or fragments that don't reach bare C, can still shut the face, so that is no sign of stability either. Near or below the simulated amounts of CHC*, DFT's layers rebuild the face or react, so their saturation is unsure, and a real face may go on reacting."}, {"member": "RhCl3", "note": "In rev-vdW-DF2, if it is as volatile as RhI3, RhCl3's dose is over 10,000 times its vapour pressure at 50 to 575 °C, so it would probably just condense there. The model doesn't let it, so any growth there may be false.", "rev-vdW-DF2": 523.0, "r²SCAN+rVV10": 573.0, "optB88-vdW": 523.0, "RPBE": 423.0}, {"member": "RhF6", "note": "None up to 923 K in rev-vdW-DF2, r²SCAN+rVV10, optB88-vdW and RPBE. RhF4 or RhF5 leaves as fast as its vapour pressure in the model allows at 100 °C in rev-vdW-DF2; 150 °C in r²SCAN+rVV10; 150 °C in optB88-vdW. That rate is an upper bound, and the pressure can be several powers of ten off, so any etching, onset or end of growth there is unsure."}, {"member": "[RhCl(CO)2]2", "note": "The precursor's carbon has no sink in the model's main runs, so any that stays shuts the face, and limits the growth by assumption. A lack of deposition by the precursor alone, or a window's upper end, is therefore no sign that it's stable. In the other limit, if its carbon can also become graphite with no barrier, which may be too easy, the precursor alone first goes on depositing at 250 °C in rev-vdW-DF2. Only bare C atoms and chains become graphite, so any other fragments can jam the face, and delay that by over 100 K. RhCl3 (which is assumed to be as volatile as RhI3) leaves as fast as its vapour pressure in the model allows at 475 to 650 °C in rev-vdW-DF2; 550 to 650 °C in r²SCAN+rVV10; 525 to 650 °C in optB88-vdW. That rate is an upper bound, and the pressure can be several powers of ten off, so any etching, onset or end of growth there is unsure.", "rev-vdW-DF2": 523.0, "r²SCAN+rVV10": 573.0, "optB88-vdW": 523.0, "RPBE": 423.0}, {"member": "[RhCl(PF3)2]2", "note": "RhCl3 (which is assumed to be as volatile as RhI3) leaves as fast as its vapour pressure in the model allows at 550 to 625 °C in r²SCAN+rVV10; 525 °C in optB88-vdW. That rate is an upper bound, and the pressure can be several powers of ten off, so any etching, onset or end of growth there is unsure.", "rev-vdW-DF2": 648.0, "r²SCAN+rVV10": 698.0, "optB88-vdW": 623.0, "RPBE": 548.0}], "agreement": {"margin": 25.0, "all methods but RPBE": {"on_each_member's_sign": {"agree": 5, "disagree": 0}, "on_each_pair's_order": {"agree": 4, "disagree": 0, "too_close_to_tell": 6}}, "all methods": {"on_each_member's_sign": {"agree": 5, "disagree": 0}, "on_each_pair's_order": {"agree": 4, "disagree": 0, "too_close_to_tell": 6}}, "r²SCAN+rVV10 against rev-vdW-DF2": {"on_each_member's_sign": {"agree": 5, "disagree": 0}, "on_each_pair's_order": {"agree": 4, "disagree": 0, "too_close_to_tell": 6}, "mean_difference": 40.0, "mean_absolute_difference_as_percent_of_the_mean_size": 7.2, "mean_absolute_difference_in_changes_between_members_as_percent_of_their_mean_size": 27.3}, "optB88-vdW against rev-vdW-DF2": {"on_each_member's_sign": {"agree": 5, "disagree": 0}, "on_each_pair's_order": {"agree": 4, "disagree": 0, "too_close_to_tell": 6}, "mean_difference": -15.0, "mean_absolute_difference_as_percent_of_the_mean_size": 2.7, "mean_absolute_difference_in_changes_between_members_as_percent_of_their_mean_size": 45.5}, "RPBE against rev-vdW-DF2": {"on_each_member's_sign": {"agree": 4, "disagree": 0}, "on_each_pair's_order": {"agree": 3, "disagree": 0, "too_close_to_tell": 3}, "mean_difference": -119.0, "mean_absolute_difference_as_percent_of_the_mean_size": 21.2, "mean_absolute_difference_in_changes_between_members_as_percent_of_their_mean_size": 56.2}}}, {"quantity": "the lowest temperature at which one dose of the precursor by itself leaves a C atom a nm² in broken ligands, in K", "methods_and_checks": ["Our own mean-field simulations of thermal ALD on one face of the film, every 25 °C from 50 to 650 °C, with rate constants from plane-wave DFT: rev-vdW-DF2's structures and vibrations, and each functional's single points. Doses are 10 Pa of the precursor for 2 s and 100 Pa of each co-reactant for 10 s. optB88-vdW is close kin to rev-vdW-DF2, and RPBE has no dispersion, which can give a molecule a false barrier to landing. The model has only the film's own surface and buries free carbon only where a quantity says so, so it can miss the decomposition that ends a real window. It assumes that by-products never return, so that an uphill cycle can run, that a dose of Si or B limits itself, and that just one layer of a compound film can react in a cycle, and mixes freely. It also assumes that H and a co-reactant's own species don't crowd the precursor's, though in DFT's layers they do. Many windows rest on that, so a note gives rev-vdW-DF2's value with shared crowding where it differs. Each cycle has its own list of steps, whose choice can change a carbon-bearing precursor's growth hundreds of times, and decide whether there is any. A full layer can jam, since a step's products need their whole size in it, which can give a false lack of growth. Growth can be very sensitive to those sizes: making one residue 7% smaller cut one cycle's a hundredfold, and giving fragments that differ only in H their own sizes, in place of one, moved some onsets by over 200 K, in several functionals alike. Growth counts as the film's where it's near its composition, the precursor doesn't go on depositing with its residues, and no one foreign solid stays favoured, with over one atom a nm² of its foreign elements on the face, through all the doses (in unlimited growth, the precursor's) of the last cycle, or of most of the last ones where they swing. One usually is after some dose, so a real film may be impure. Growth doesn't count as self-limited where a longer dose of the precursor, or of a co-reactant with Al or Zn, was found to raise the deposit steeply, to several layers. All four functionals put every checked deposition from a halide, a carbonyl or RuO4 too far uphill, by about half of its enthalpy's mean size, so a lack of growth, or etching, may be false even where they agree. This model missed our pass mark against published processes (70% of each outcome right, and temperatures within 50 K, better than guessing their median and 75% in order). So did an earlier version, whose cases guided its changes. It ran at its own doses, on flat faces, and is fitted to no case, but wasn't built blind to any. Growth counted, self-limited or not, at any temperature that the paper tried, unless one foreign solid stayed favoured. The figures are rev-vdW-DF2's. Its new cases are too few for a pass. Of 6 processes that grew the metal, it grew it in 3, but all of those are just old cases with one more dose. In 6 that grew an oxide or a nitride, it grew no metal, but nothing else either. For 7 precursors, its temperatures of decomposition were a mean 219 K from the published ones (42% of the absolute temperature; +162 K with its sign), or 120 K (23%; +40 K) if their carbon can become graphite, against 85 K for guessing their median. Many of the published ones are only upper bounds, and one is disputed. On the old cases, which are no test of the changes, it grew the metal in 19 of the 24 that did (RPBE in 4, and rev-vdW-DF2 in 2 if every adsorbate crowds every other), and wrongly in 3 of the 11 that didn't. It was off by 78 K (16%; +58 K) in 18 lowest reported temperatures of growth, against 47 K for guessing, and by 267 K (50%; +255 K) in 8 of decomposition, or 126 K (24%; +37 K) with graphite, against 86 K. Temperatures outside 50 to 650 °C count as those ends, and without graphite 9 of the 15 precursors didn't decompose below 650 °C. Most of the processes that grew the metal burn the ligands of Ru, Rh or Ir, and none confirms the model's growth from a chloride, or of a silicide or an aluminide. The model also missed our pass mark on published processes for Co, Cu, Ni, Pt, W and four nitrides, with no silicide or aluminide among them. They were listed beforehand, but the model was then changed after runs on closely related cycles, and a few weren't calculated. In rev-vdW-DF2 it grew the metal in 13 of 15 that did (7 if every adsorbate crowds every other, and 4 in RPBE), though two of those were only a Cu precursor's own decomposition. The count stayed at 13 until more of nitrogen's steps were added, which made it 14, but that came after these results had been seen, so the gain is no test. It grew the metal in just 2 of 12 more that had been set aside as poorer tests. It grew a conducting nitride in 2 of 10 that did, and only from 450 °C. Of 28 that gave an oxide, another nitride or nothing, it wrongly grew the conductor in 11 (4 with that crowding), and nothing in 14. With O₂ or O₃ as the only co-reactant, all 12 processes of Co, Cu, Ni and W really gave oxides, but it gave the metal in 7. It was off by a mean 122 K (23% of the absolute temperature; +89 K with its sign) in 11 lowest reported temperatures of growth, most of all on the nitrides, against 79 K for guessing their median. In 11 temperatures of decomposition, many only bounds and none on Cu or Ni, it was off by 264 K (51%; +264 K), or 135 K (26%; +84 K) with graphite, against 66 K. Those figures count as 650 °C the 2 that didn't grow below that, and the 7 that didn't decompose (1 with graphite)."], "members": [{"member": "Rh(C2H4)2(acac)", "note": "None up to 923 K in RPBE. Perhaps lower in rev-vdW-DF2, r²SCAN+rVV10 and optB88-vdW. The precursor's carbon has no sink in the model's main runs, so any that stays shuts the face, and limits the growth by assumption. A lack of deposition by the precursor alone, or a window's upper end, is therefore no sign that it's stable. In the other limit, if its carbon can also become graphite with no barrier, which may be too easy, the precursor alone first goes on depositing at 150 °C in rev-vdW-DF2. Only bare C atoms and chains become graphite, so any other fragments can jam the face, and delay that by over 100 K. Near or below the simulated amounts of CHC*, DFT's layers rebuild the face or react, so their saturation is unsure, and a real face may go on reacting.", "rev-vdW-DF2": 323.0, "r²SCAN+rVV10": 323.0, "optB88-vdW": 323.0}, {"member": "Rh(Me-amd)(CO)2", "note": "Perhaps lower in rev-vdW-DF2, r²SCAN+rVV10, optB88-vdW and RPBE. The precursor's carbon has no sink in the model's main runs, so any that stays shuts the face, and limits the growth by assumption. A lack of deposition by the precursor alone, or a window's upper end, is therefore no sign that it's stable. In the other limit, if its carbon can also become graphite with no barrier, which may be too easy, the precursor alone first goes on depositing at 275 °C in rev-vdW-DF2. Only bare C atoms and chains become graphite, so any other fragments can jam the face, and delay that by over 100 K.", "rev-vdW-DF2": 323.0, "r²SCAN+rVV10": 323.0, "optB88-vdW": 323.0, "RPBE": 323.0}, {"member": "Rh(acac)(CO)2", "note": "Perhaps lower in rev-vdW-DF2, r²SCAN+rVV10, optB88-vdW and RPBE. The precursor's carbon has no sink in the model's main runs, so any that stays shuts the face, and limits the growth by assumption. A lack of deposition by the precursor alone, or a window's upper end, is therefore no sign that it's stable. In the other limit, if its carbon can also become graphite with no barrier, which may be too easy, the precursor alone first goes on depositing at 150 °C in rev-vdW-DF2. Only bare C atoms and chains become graphite, so any other fragments can jam the face, and delay that by over 100 K. Near or below the simulated amounts of CHC*, DFT's layers rebuild the face or react, so their saturation is unsure, and a real face may go on reacting.", "rev-vdW-DF2": 323.0, "r²SCAN+rVV10": 323.0, "optB88-vdW": 323.0, "RPBE": 323.0}, {"member": "Rh(acac)(cod)", "note": "None up to 923 K in RPBE. Perhaps lower in rev-vdW-DF2, r²SCAN+rVV10 and optB88-vdW. The precursor's carbon has no sink in the model's main runs, so any that stays shuts the face, and limits the growth by assumption. A lack of deposition by the precursor alone, or a window's upper end, is therefore no sign that it's stable. In the other limit, if its carbon can also become graphite with no barrier, which may be too easy, the precursor alone first goes on depositing at 375 °C in rev-vdW-DF2. Only bare C atoms and chains become graphite, so any other fragments can jam the face, and delay that by over 100 K.", "rev-vdW-DF2": 323.0, "r²SCAN+rVV10": 323.0, "optB88-vdW": 323.0}, {"member": "Rh(acac)3", "note": "None up to 923 K in RPBE. Perhaps lower in rev-vdW-DF2, r²SCAN+rVV10 and optB88-vdW. The precursor's carbon has no sink in the model's main runs, so any that stays shuts the face, and limits the growth by assumption. A lack of deposition by the precursor alone, or a window's upper end, is therefore no sign that it's stable. In the other limit, if its carbon can also become graphite with no barrier, which may be too easy, the precursor alone first goes on depositing at 225 °C in rev-vdW-DF2. Only bare C atoms and chains become graphite, so any other fragments can jam the face, and delay that by over 100 K. Near or below the simulated amounts of CHC*, DFT's layers rebuild the face or react, so their saturation is unsure, and a real face may go on reacting.", "rev-vdW-DF2": 323.0, "r²SCAN+rVV10": 323.0, "optB88-vdW": 323.0}, {"member": "Rh(hfac)(CO)2", "note": "Perhaps lower in rev-vdW-DF2 and optB88-vdW. The precursor's carbon has no sink in the model's main runs, so any that stays shuts the face, and limits the growth by assumption. A lack of deposition by the precursor alone, or a window's upper end, is therefore no sign that it's stable. In the other limit, if its carbon can also become graphite with no barrier, which may be too easy, the precursor alone still stops up to 650 °C in rev-vdW-DF2. Other residues, or fragments that don't reach bare C, can still shut the face, so that is no sign of stability either. Near or below the simulated amounts of CHC*, DFT's layers rebuild the face or react, so their saturation is unsure, and a real face may go on reacting.", "rev-vdW-DF2": 323.0, "r²SCAN+rVV10": 348.0, "optB88-vdW": 323.0, "RPBE": 498.0}, {"member": "[RhCl(CO)2]2", "note": "None up to 923 K in rev-vdW-DF2, r²SCAN+rVV10, optB88-vdW and RPBE. The precursor's carbon has no sink in the model's main runs, so any that stays shuts the face, and limits the growth by assumption. A lack of deposition by the precursor alone, or a window's upper end, is therefore no sign that it's stable. In the other limit, if its carbon can also become graphite with no barrier, which may be too easy, the precursor alone first goes on depositing at 250 °C in rev-vdW-DF2. Only bare C atoms and chains become graphite, so any other fragments can jam the face, and delay that by over 100 K. RhCl3 (which is assumed to be as volatile as RhI3) leaves as fast as its vapour pressure in the model allows at 475 to 650 °C in rev-vdW-DF2; 550 to 650 °C in r²SCAN+rVV10; 525 to 650 °C in optB88-vdW. That rate is an upper bound, and the pressure can be several powers of ten off, so any etching, onset or end of growth there is unsure."}], "agreement": {"margin": 25.0, "all methods but RPBE": {"on_each_member's_sign": {"agree": 6, "disagree": 0}, "on_each_pair's_order": {"agree": 0, "disagree": 0, "too_close_to_tell": 15}}, "all methods": {"on_each_member's_sign": {"agree": 6, "disagree": 0}, "on_each_pair's_order": {"agree": 0, "disagree": 0, "too_close_to_tell": 15}}, "r²SCAN+rVV10 against rev-vdW-DF2": {"on_each_member's_sign": {"agree": 6, "disagree": 0}, "on_each_pair's_order": {"agree": 0, "disagree": 0, "too_close_to_tell": 15}, "mean_difference": 4.17, "mean_absolute_difference_as_percent_of_the_mean_size": 1.3, "mean_absolute_difference_in_changes_between_members_as_percent_of_their_mean_size": null}, "optB88-vdW against rev-vdW-DF2": {"on_each_member's_sign": {"agree": 6, "disagree": 0}, "on_each_pair's_order": {"agree": 0, "disagree": 0, "too_close_to_tell": 15}, "mean_difference": 0.0, "mean_absolute_difference_as_percent_of_the_mean_size": 0.0, "mean_absolute_difference_in_changes_between_members_as_percent_of_their_mean_size": null}, "RPBE against rev-vdW-DF2": {"on_each_member's_sign": {"agree": 3, "disagree": 0}, "on_each_pair's_order": {"agree": 0, "disagree": 0, "too_close_to_tell": 3}, "mean_difference": 58.3, "mean_absolute_difference_as_percent_of_the_mean_size": 18.1, "mean_absolute_difference_in_changes_between_members_as_percent_of_their_mean_size": null}}}, {"quantity": "the lowest temperature at which the precursor by itself goes on depositing if its carbon can also become graphite with no barrier, in K", "methods_and_checks": ["Our own mean-field simulations of thermal ALD on one face of the film, every 25 °C from 50 to 650 °C, with rate constants from plane-wave DFT: rev-vdW-DF2's structures and vibrations, and each functional's single points. Doses are 10 Pa of the precursor for 2 s and 100 Pa of each co-reactant for 10 s. optB88-vdW is close kin to rev-vdW-DF2, and RPBE has no dispersion, which can give a molecule a false barrier to landing. The model has only the film's own surface and buries free carbon only where a quantity says so, so it can miss the decomposition that ends a real window. It assumes that by-products never return, so that an uphill cycle can run, that a dose of Si or B limits itself, and that just one layer of a compound film can react in a cycle, and mixes freely. It also assumes that H and a co-reactant's own species don't crowd the precursor's, though in DFT's layers they do. Many windows rest on that, so a note gives rev-vdW-DF2's value with shared crowding where it differs. Each cycle has its own list of steps, whose choice can change a carbon-bearing precursor's growth hundreds of times, and decide whether there is any. A full layer can jam, since a step's products need their whole size in it, which can give a false lack of growth. Growth can be very sensitive to those sizes: making one residue 7% smaller cut one cycle's a hundredfold, and giving fragments that differ only in H their own sizes, in place of one, moved some onsets by over 200 K, in several functionals alike. Growth counts as the film's where it's near its composition, the precursor doesn't go on depositing with its residues, and no one foreign solid stays favoured, with over one atom a nm² of its foreign elements on the face, through all the doses (in unlimited growth, the precursor's) of the last cycle, or of most of the last ones where they swing. One usually is after some dose, so a real film may be impure. Growth doesn't count as self-limited where a longer dose of the precursor, or of a co-reactant with Al or Zn, was found to raise the deposit steeply, to several layers. All four functionals put every checked deposition from a halide, a carbonyl or RuO4 too far uphill, by about half of its enthalpy's mean size, so a lack of growth, or etching, may be false even where they agree. This model missed our pass mark against published processes (70% of each outcome right, and temperatures within 50 K, better than guessing their median and 75% in order). So did an earlier version, whose cases guided its changes. It ran at its own doses, on flat faces, and is fitted to no case, but wasn't built blind to any. Growth counted, self-limited or not, at any temperature that the paper tried, unless one foreign solid stayed favoured. The figures are rev-vdW-DF2's. Its new cases are too few for a pass. Of 6 processes that grew the metal, it grew it in 3, but all of those are just old cases with one more dose. In 6 that grew an oxide or a nitride, it grew no metal, but nothing else either. For 7 precursors, its temperatures of decomposition were a mean 219 K from the published ones (42% of the absolute temperature; +162 K with its sign), or 120 K (23%; +40 K) if their carbon can become graphite, against 85 K for guessing their median. Many of the published ones are only upper bounds, and one is disputed. On the old cases, which are no test of the changes, it grew the metal in 19 of the 24 that did (RPBE in 4, and rev-vdW-DF2 in 2 if every adsorbate crowds every other), and wrongly in 3 of the 11 that didn't. It was off by 78 K (16%; +58 K) in 18 lowest reported temperatures of growth, against 47 K for guessing, and by 267 K (50%; +255 K) in 8 of decomposition, or 126 K (24%; +37 K) with graphite, against 86 K. Temperatures outside 50 to 650 °C count as those ends, and without graphite 9 of the 15 precursors didn't decompose below 650 °C. Most of the processes that grew the metal burn the ligands of Ru, Rh or Ir, and none confirms the model's growth from a chloride, or of a silicide or an aluminide. The model also missed our pass mark on published processes for Co, Cu, Ni, Pt, W and four nitrides, with no silicide or aluminide among them. They were listed beforehand, but the model was then changed after runs on closely related cycles, and a few weren't calculated. In rev-vdW-DF2 it grew the metal in 13 of 15 that did (7 if every adsorbate crowds every other, and 4 in RPBE), though two of those were only a Cu precursor's own decomposition. The count stayed at 13 until more of nitrogen's steps were added, which made it 14, but that came after these results had been seen, so the gain is no test. It grew the metal in just 2 of 12 more that had been set aside as poorer tests. It grew a conducting nitride in 2 of 10 that did, and only from 450 °C. Of 28 that gave an oxide, another nitride or nothing, it wrongly grew the conductor in 11 (4 with that crowding), and nothing in 14. With O₂ or O₃ as the only co-reactant, all 12 processes of Co, Cu, Ni and W really gave oxides, but it gave the metal in 7. It was off by a mean 122 K (23% of the absolute temperature; +89 K with its sign) in 11 lowest reported temperatures of growth, most of all on the nitrides, against 79 K for guessing their median. In 11 temperatures of decomposition, many only bounds and none on Cu or Ni, it was off by 264 K (51%; +264 K), or 135 K (26%; +84 K) with graphite, against 66 K. Those figures count as 650 °C the 2 that didn't grow below that, and the 7 that didn't decompose (1 with graphite)."], "members": [{"member": "Rh(C2H4)2(acac)", "note": "No temperature can be given in RPBE. The precursor's carbon has no sink in the model's main runs, so any that stays shuts the face, and limits the growth by assumption. A lack of deposition by the precursor alone, or a window's upper end, is therefore no sign that it's stable. In the other limit, if its carbon can also become graphite with no barrier, which may be too easy, the precursor alone first goes on depositing at 150 °C in rev-vdW-DF2. Only bare C atoms and chains become graphite, so any other fragments can jam the face, and delay that by over 100 K. Near or below the simulated amounts of CHC*, DFT's layers rebuild the face or react, so their saturation is unsure, and a real face may go on reacting.", "rev-vdW-DF2": 423.0, "r²SCAN+rVV10": 448.0, "optB88-vdW": 423.0}, {"member": "Rh(Me-amd)(CO)2", "note": "The precursor's carbon has no sink in the model's main runs, so any that stays shuts the face, and limits the growth by assumption. A lack of deposition by the precursor alone, or a window's upper end, is therefore no sign that it's stable. In the other limit, if its carbon can also become graphite with no barrier, which may be too easy, the precursor alone first goes on depositing at 275 °C in rev-vdW-DF2. Only bare C atoms and chains become graphite, so any other fragments can jam the face, and delay that by over 100 K.", "rev-vdW-DF2": 548.0, "r²SCAN+rVV10": 573.0, "optB88-vdW": 548.0, "RPBE": 373.0}, {"member": "Rh(acac)(CO)2", "note": "The precursor's carbon has no sink in the model's main runs, so any that stays shuts the face, and limits the growth by assumption. A lack of deposition by the precursor alone, or a window's upper end, is therefore no sign that it's stable. In the other limit, if its carbon can also become graphite with no barrier, which may be too easy, the precursor alone first goes on depositing at 150 °C in rev-vdW-DF2. Only bare C atoms and chains become graphite, so any other fragments can jam the face, and delay that by over 100 K. Near or below the simulated amounts of CHC*, DFT's layers rebuild the face or react, so their saturation is unsure, and a real face may go on reacting.", "rev-vdW-DF2": 423.0, "r²SCAN+rVV10": 448.0, "optB88-vdW": 423.0, "RPBE": 423.0}, {"member": "Rh(acac)(cod)", "note": "No temperature can be given in RPBE. The precursor's carbon has no sink in the model's main runs, so any that stays shuts the face, and limits the growth by assumption. A lack of deposition by the precursor alone, or a window's upper end, is therefore no sign that it's stable. In the other limit, if its carbon can also become graphite with no barrier, which may be too easy, the precursor alone first goes on depositing at 375 °C in rev-vdW-DF2. Only bare C atoms and chains become graphite, so any other fragments can jam the face, and delay that by over 100 K.", "rev-vdW-DF2": 648.0, "r²SCAN+rVV10": 673.0, "optB88-vdW": 723.0}, {"member": "Rh(acac)3", "note": "No temperature can be given in RPBE. The precursor's carbon has no sink in the model's main runs, so any that stays shuts the face, and limits the growth by assumption. A lack of deposition by the precursor alone, or a window's upper end, is therefore no sign that it's stable. In the other limit, if its carbon can also become graphite with no barrier, which may be too easy, the precursor alone first goes on depositing at 225 °C in rev-vdW-DF2. Only bare C atoms and chains become graphite, so any other fragments can jam the face, and delay that by over 100 K. Near or below the simulated amounts of CHC*, DFT's layers rebuild the face or react, so their saturation is unsure, and a real face may go on reacting.", "rev-vdW-DF2": 498.0, "r²SCAN+rVV10": 498.0, "optB88-vdW": 473.0}, {"member": "Rh(hfac)(CO)2", "note": "No temperature can be given in rev-vdW-DF2, r²SCAN+rVV10, optB88-vdW and RPBE. The precursor's carbon has no sink in the model's main runs, so any that stays shuts the face, and limits the growth by assumption. A lack of deposition by the precursor alone, or a window's upper end, is therefore no sign that it's stable. In the other limit, if its carbon can also become graphite with no barrier, which may be too easy, the precursor alone still stops up to 650 °C in rev-vdW-DF2. Other residues, or fragments that don't reach bare C, can still shut the face, so that is no sign of stability either. Near or below the simulated amounts of CHC*, DFT's layers rebuild the face or react, so their saturation is unsure, and a real face may go on reacting."}, {"member": "[RhCl(CO)2]2", "note": "The precursor's carbon has no sink in the model's main runs, so any that stays shuts the face, and limits the growth by assumption. A lack of deposition by the precursor alone, or a window's upper end, is therefore no sign that it's stable. In the other limit, if its carbon can also become graphite with no barrier, which may be too easy, the precursor alone first goes on depositing at 250 °C in rev-vdW-DF2. Only bare C atoms and chains become graphite, so any other fragments can jam the face, and delay that by over 100 K. RhCl3 (which is assumed to be as volatile as RhI3) leaves as fast as its vapour pressure in the model allows at 475 to 650 °C in rev-vdW-DF2; 550 to 650 °C in r²SCAN+rVV10; 525 to 650 °C in optB88-vdW. That rate is an upper bound, and the pressure can be several powers of ten off, so any etching, onset or end of growth there is unsure.", "rev-vdW-DF2": 523.0, "r²SCAN+rVV10": 573.0, "optB88-vdW": 523.0, "RPBE": 423.0}], "agreement": {"margin": 25.0, "all methods but RPBE": {"on_each_member's_sign": {"agree": 6, "disagree": 0}, "on_each_pair's_order": {"agree": 12, "disagree": 0, "too_close_to_tell": 3}}, "all methods": {"on_each_member's_sign": {"agree": 6, "disagree": 0}, "on_each_pair's_order": {"agree": 10, "disagree": 1, "too_close_to_tell": 4}}, "r²SCAN+rVV10 against rev-vdW-DF2": {"on_each_member's_sign": {"agree": 6, "disagree": 0}, "on_each_pair's_order": {"agree": 12, "disagree": 0, "too_close_to_tell": 3}, "mean_difference": 25.0, "mean_absolute_difference_as_percent_of_the_mean_size": 4.9, "mean_absolute_difference_in_changes_between_members_as_percent_of_their_mean_size": 16.4}, "optB88-vdW against rev-vdW-DF2": {"on_each_member's_sign": {"agree": 6, "disagree": 0}, "on_each_pair's_order": {"agree": 12, "disagree": 0, "too_close_to_tell": 3}, "mean_difference": 8.33, "mean_absolute_difference_as_percent_of_the_mean_size": 3.3, "mean_absolute_difference_in_changes_between_members_as_percent_of_their_mean_size": 32.8}, "RPBE against rev-vdW-DF2": {"on_each_member's_sign": {"agree": 3, "disagree": 0}, "on_each_pair's_order": {"agree": 0, "disagree": 1, "too_close_to_tell": 2}, "mean_difference": -91.7, "mean_absolute_difference_as_percent_of_the_mean_size": 18.4, "mean_absolute_difference_in_changes_between_members_as_percent_of_their_mean_size": 140.0}}}, {"quantity": "the width of the film's window of self-limited growth up to 400 °C, in K (25 for each temperature in it)", "methods_and_checks": ["Our own mean-field simulations of thermal ALD on one face of the film, every 25 °C from 50 to 650 °C, with rate constants from plane-wave DFT: rev-vdW-DF2's structures and vibrations, and each functional's single points. Doses are 10 Pa of the precursor for 2 s and 100 Pa of each co-reactant for 10 s. optB88-vdW is close kin to rev-vdW-DF2, and RPBE has no dispersion, which can give a molecule a false barrier to landing. The model has only the film's own surface and buries free carbon only where a quantity says so, so it can miss the decomposition that ends a real window. It assumes that by-products never return, so that an uphill cycle can run, that a dose of Si or B limits itself, and that just one layer of a compound film can react in a cycle, and mixes freely. It also assumes that H and a co-reactant's own species don't crowd the precursor's, though in DFT's layers they do. Many windows rest on that, so a note gives rev-vdW-DF2's value with shared crowding where it differs. Each cycle has its own list of steps, whose choice can change a carbon-bearing precursor's growth hundreds of times, and decide whether there is any. A full layer can jam, since a step's products need their whole size in it, which can give a false lack of growth. Growth can be very sensitive to those sizes: making one residue 7% smaller cut one cycle's a hundredfold, and giving fragments that differ only in H their own sizes, in place of one, moved some onsets by over 200 K, in several functionals alike. Growth counts as the film's where it's near its composition, the precursor doesn't go on depositing with its residues, and no one foreign solid stays favoured, with over one atom a nm² of its foreign elements on the face, through all the doses (in unlimited growth, the precursor's) of the last cycle, or of most of the last ones where they swing. One usually is after some dose, so a real film may be impure. Growth doesn't count as self-limited where a longer dose of the precursor, or of a co-reactant with Al or Zn, was found to raise the deposit steeply, to several layers. All four functionals put every checked deposition from a halide, a carbonyl or RuO4 too far uphill, by about half of its enthalpy's mean size, so a lack of growth, or etching, may be false even where they agree. This model missed our pass mark against published processes (70% of each outcome right, and temperatures within 50 K, better than guessing their median and 75% in order). So did an earlier version, whose cases guided its changes. It ran at its own doses, on flat faces, and is fitted to no case, but wasn't built blind to any. Growth counted, self-limited or not, at any temperature that the paper tried, unless one foreign solid stayed favoured. The figures are rev-vdW-DF2's. Its new cases are too few for a pass. Of 6 processes that grew the metal, it grew it in 3, but all of those are just old cases with one more dose. In 6 that grew an oxide or a nitride, it grew no metal, but nothing else either. For 7 precursors, its temperatures of decomposition were a mean 219 K from the published ones (42% of the absolute temperature; +162 K with its sign), or 120 K (23%; +40 K) if their carbon can become graphite, against 85 K for guessing their median. Many of the published ones are only upper bounds, and one is disputed. On the old cases, which are no test of the changes, it grew the metal in 19 of the 24 that did (RPBE in 4, and rev-vdW-DF2 in 2 if every adsorbate crowds every other), and wrongly in 3 of the 11 that didn't. It was off by 78 K (16%; +58 K) in 18 lowest reported temperatures of growth, against 47 K for guessing, and by 267 K (50%; +255 K) in 8 of decomposition, or 126 K (24%; +37 K) with graphite, against 86 K. Temperatures outside 50 to 650 °C count as those ends, and without graphite 9 of the 15 precursors didn't decompose below 650 °C. Most of the processes that grew the metal burn the ligands of Ru, Rh or Ir, and none confirms the model's growth from a chloride, or of a silicide or an aluminide. The model also missed our pass mark on published processes for Co, Cu, Ni, Pt, W and four nitrides, with no silicide or aluminide among them. They were listed beforehand, but the model was then changed after runs on closely related cycles, and a few weren't calculated. In rev-vdW-DF2 it grew the metal in 13 of 15 that did (7 if every adsorbate crowds every other, and 4 in RPBE), though two of those were only a Cu precursor's own decomposition. The count stayed at 13 until more of nitrogen's steps were added, which made it 14, but that came after these results had been seen, so the gain is no test. It grew the metal in just 2 of 12 more that had been set aside as poorer tests. It grew a conducting nitride in 2 of 10 that did, and only from 450 °C. Of 28 that gave an oxide, another nitride or nothing, it wrongly grew the conductor in 11 (4 with that crowding), and nothing in 14. With O₂ or O₃ as the only co-reactant, all 12 processes of Co, Cu, Ni and W really gave oxides, but it gave the metal in 7. It was off by a mean 122 K (23% of the absolute temperature; +89 K with its sign) in 11 lowest reported temperatures of growth, most of all on the nitrides, against 79 K for guessing their median. In 11 temperatures of decomposition, many only bounds and none on Cu or Ni, it was off by 264 K (51%; +264 K), or 135 K (26%; +84 K) with graphite, against 66 K. Those figures count as 650 °C the 2 that didn't grow below that, and the 7 that didn't decompose (1 with graphite)."], "members": [{"member": "Rh(C2H4)2(acac)", "note": "The precursor's carbon has no sink in the model's main runs, so any that stays shuts the face, and limits the growth by assumption. A lack of deposition by the precursor alone, or a window's upper end, is therefore no sign that it's stable. In the other limit, if its carbon can also become graphite with no barrier, which may be too easy, the precursor alone first goes on depositing at 150 °C in rev-vdW-DF2. Only bare C atoms and chains become graphite, so any other fragments can jam the face, and delay that by over 100 K. Near or below the simulated amounts of CHC*, DFT's layers rebuild the face or react, so their saturation is unsure, and a real face may go on reacting.", "rev-vdW-DF2": 0.0, "r²SCAN+rVV10": 0.0, "optB88-vdW": 0.0, "RPBE": 0.0}, {"member": "Rh(Me-amd)(CO)2", "note": "The precursor's carbon has no sink in the model's main runs, so any that stays shuts the face, and limits the growth by assumption. A lack of deposition by the precursor alone, or a window's upper end, is therefore no sign that it's stable. In the other limit, if its carbon can also become graphite with no barrier, which may be too easy, the precursor alone first goes on depositing at 275 °C in rev-vdW-DF2. Only bare C atoms and chains become graphite, so any other fragments can jam the face, and delay that by over 100 K.", "rev-vdW-DF2": 0.0, "r²SCAN+rVV10": 0.0, "optB88-vdW": 0.0, "RPBE": 0.0}, {"member": "Rh(acac)(CO)2", "note": "The precursor's carbon has no sink in the model's main runs, so any that stays shuts the face, and limits the growth by assumption. A lack of deposition by the precursor alone, or a window's upper end, is therefore no sign that it's stable. In the other limit, if its carbon can also become graphite with no barrier, which may be too easy, the precursor alone first goes on depositing at 150 °C in rev-vdW-DF2. Only bare C atoms and chains become graphite, so any other fragments can jam the face, and delay that by over 100 K. Near or below the simulated amounts of CHC*, DFT's layers rebuild the face or react, so their saturation is unsure, and a real face may go on reacting.", "rev-vdW-DF2": 0.0, "r²SCAN+rVV10": 0.0, "optB88-vdW": 0.0, "RPBE": 0.0}, {"member": "Rh(acac)(cod)", "note": "The precursor's carbon has no sink in the model's main runs, so any that stays shuts the face, and limits the growth by assumption. A lack of deposition by the precursor alone, or a window's upper end, is therefore no sign that it's stable. In the other limit, if its carbon can also become graphite with no barrier, which may be too easy, the precursor alone first goes on depositing at 375 °C in rev-vdW-DF2. Only bare C atoms and chains become graphite, so any other fragments can jam the face, and delay that by over 100 K.", "rev-vdW-DF2": 0.0, "r²SCAN+rVV10": 0.0, "optB88-vdW": 0.0, "RPBE": 0.0}, {"member": "Rh(acac)3", "note": "The precursor's carbon has no sink in the model's main runs, so any that stays shuts the face, and limits the growth by assumption. A lack of deposition by the precursor alone, or a window's upper end, is therefore no sign that it's stable. In the other limit, if its carbon can also become graphite with no barrier, which may be too easy, the precursor alone first goes on depositing at 225 °C in rev-vdW-DF2. Only bare C atoms and chains become graphite, so any other fragments can jam the face, and delay that by over 100 K. Near or below the simulated amounts of CHC*, DFT's layers rebuild the face or react, so their saturation is unsure, and a real face may go on reacting.", "rev-vdW-DF2": 0.0, "r²SCAN+rVV10": 0.0, "optB88-vdW": 0.0, "RPBE": 0.0}, {"member": "Rh(hfac)(CO)2", "note": "The precursor's carbon has no sink in the model's main runs, so any that stays shuts the face, and limits the growth by assumption. A lack of deposition by the precursor alone, or a window's upper end, is therefore no sign that it's stable. In the other limit, if its carbon can also become graphite with no barrier, which may be too easy, the precursor alone still stops up to 650 °C in rev-vdW-DF2. Other residues, or fragments that don't reach bare C, can still shut the face, so that is no sign of stability either. Near or below the simulated amounts of CHC*, DFT's layers rebuild the face or react, so their saturation is unsure, and a real face may go on reacting.", "rev-vdW-DF2": 0.0, "r²SCAN+rVV10": 0.0, "optB88-vdW": 0.0, "RPBE": 0.0}, {"member": "RhCl3", "note": "With shared crowding, 25 K. At 275 °C rev-vdW-DF2 favours solid C after Al(CH3)3, by 1.16 eV an atom. The model keeps such atoms on top, for another dose to remove, so a real film may be less pure, or that solid. AlCl leaves as fast as its vapour pressure in the model allows at 300 to 400 °C in r²SCAN+rVV10. That rate is an upper bound, and the pressure can be several powers of ten off, so any etching, onset or end of growth there is unsure. In rev-vdW-DF2, if it is as volatile as RhI3, RhCl3's dose is over 10,000 times its vapour pressure at 50 to 575 °C, so it would probably just condense there. The model doesn't let it, so any growth there may be false. Such swings need the model's uniform layer, and may not be real. Near or below the simulated amounts of CHC*, DFT's layers rebuild the face or react, so their saturation is unsure, and a real face may go on reacting.", "r²SCAN+rVV10": 50.0, "RPBE": 0.0}, {"member": "RhF6", "note": "AlF or AlF3 or RhF4 or RhF5 leaves as fast as its vapour pressure in the model allows at 100 and 350 to 475 °C in rev-vdW-DF2; 150, 425 and 475 to 650 °C in r²SCAN+rVV10; 150, 250, 350 and 400 to 550 °C in optB88-vdW; 150 to 200 °C in RPBE. That rate is an upper bound, and the pressure can be several powers of ten off, so any etching, onset or end of growth there is unsure. At 350 °C in rev-vdW-DF2; 375 to 400 °C in optB88-vdW the cycles don't settle, but swing, and their mean is given. Such swings need the model's uniform layer, and may not be real. Near or below the simulated amounts of CHC*, DFT's layers rebuild the face or react, so their saturation is unsure, and a real face may go on reacting.", "rev-vdW-DF2": 0.0, "r²SCAN+rVV10": 0.0, "optB88-vdW": 0.0, "RPBE": 0.0}, {"member": "[RhCl(CO)2]2", "note": "The precursor's carbon has no sink in the model's main runs, so any that stays shuts the face, and limits the growth by assumption. A lack of deposition by the precursor alone, or a window's upper end, is therefore no sign that it's stable. In the other limit, if its carbon can also become graphite with no barrier, which may be too easy, the precursor alone first goes on depositing at 250 °C in rev-vdW-DF2. Only bare C atoms and chains become graphite, so any other fragments can jam the face, and delay that by over 100 K. AlCl or RhCl3 (which is assumed to be as volatile as RhI3) leaves as fast as its vapour pressure in the model allows at 475 to 650 °C in rev-vdW-DF2; 300 to 400 and 550 to 650 °C in r²SCAN+rVV10; 525 to 650 °C in optB88-vdW. That rate is an upper bound, and the pressure can be several powers of ten off, so any etching, onset or end of growth there is unsure. At 225 to 250 °C in rev-vdW-DF2; 300 °C in r²SCAN+rVV10; 225 to 275 °C in optB88-vdW growth counts as unlimited only because it's over 30 atoms a nm². It may be saturated, since one layer of Al can reduce about 70 of a monohalide. Growth counts as self-limited at 325 °C in r²SCAN+rVV10, though it's unlimited at a lower temperature. Only thresholds tell the two apart, so it may still rise in step with the dose. At 225 °C in rev-vdW-DF2; 200 and 250 to 375 °C in r²SCAN+rVV10; 175 to 200 °C in optB88-vdW; 100 to 150 °C in RPBE the cycles don't settle, but swing, and their mean is given. Such swings need the model's uniform layer, and may not be real. Near or below the simulated amounts of CHC*, DFT's layers rebuild the face or react, so their saturation is unsure, and a real face may go on reacting.", "rev-vdW-DF2": 0.0, "r²SCAN+rVV10": 0.0, "optB88-vdW": 0.0, "RPBE": 0.0}, {"member": "[RhCl(PF3)2]2", "note": "AlCl or RhCl3 (which is assumed to be as volatile as RhI3) leaves as fast as its vapour pressure in the model allows at 300 to 400 and 550 to 625 °C in r²SCAN+rVV10; 525 °C in optB88-vdW. That rate is an upper bound, and the pressure can be several powers of ten off, so any etching, onset or end of growth there is unsure. At 275 to 350 °C in rev-vdW-DF2; 325 to 350 °C in r²SCAN+rVV10; 250 to 375 °C in optB88-vdW; 250 to 300 °C in RPBE growth counts as unlimited only because it's over 30 atoms a nm². It may be saturated, since one layer of Al can reduce about 70 of a monohalide. Such swings need the model's uniform layer, and may not be real. Near or below the simulated amounts of CHC*, DFT's layers rebuild the face or react, so their saturation is unsure, and a real face may go on reacting.", "rev-vdW-DF2": 0.0, "r²SCAN+rVV10": 0.0, "optB88-vdW": 0.0, "RPBE": 0.0}]}]}